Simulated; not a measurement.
{"formula": "Ra2BiF8", "space_group": "Imm2", "property": "effective masses", "method": {"name": "r²SCAN without spin–orbit coupling or phonons, as the bare bands' conductivity masses, averaged over each edge's carriers at 300 K", "program": "The DFT code and BoltzTraP2 26.3.1"}, "notes": ["A carrier's mass is the harmonic mean over directions.", "The distance to the next band is the least at one k-point, among the states within 0.1 eV of the edge.", "The masses are averaged over magnetic domains.", "The moments are held in their order, which a real crystal may have lost at 300 K. Another order, even of nearly the same energy, can halve or double a heavy mass.", "The remaining notes are on the crystal's structure and ground state.", "Nearly all the compounds of Ra from which the hull is built are copies of like elements' compounds, so a missing competing phase is likelier than usual.", "r²SCAN can choose the wrong magnetic order, or give one to a crystal that really has none."], "caution": "Some of these results are doubtful; see the notes after them.", "structure": {"cell": {"a": 5.725, "b": 13.393, "c": 4.696}, "sites": [["Ra", "4d", 0, 0.3192, 0], ["Bi", "2a", 0, 0, 0.1277], ["F", "4c", 0.2357, 0, 0.4795], ["F", "4d", 0, 0.2057, 0.483], ["F", "8e", 0.2586, 0.3838, 0.4986]], "relaxed_in": "r²SCAN", "starting_structure": "a guess, made by putting other elements into another crystal's structure, with its cell estimated from like compounds, by learned potentials and a fit to DFT's volumes"}, "values": {"electron_mass_mₑ": 21, "electron_masses_by_direction_mₑ": {"along b": 11, "along a": 36, "along c": 45}, "electron_density_of_states_mass_mₑ": 11, "effective_density_of_conduction_states_at_300_K_per_cm3": 8.9e+20, "distance_to_the_next_conduction_band_of_its_spin_eV": "over 5", "hole_mass_mₑ": 16, "hole_masses_by_direction_mₑ": {"along b": 7.8, "along a": 32, "along c": 42}, "hole_density_of_states_mass_mₑ": 13, "effective_density_of_valence_states_at_300_K_per_cm3": 1.1e+21, "distance_to_the_next_valence_band_of_its_spin_eV": 0.75}, "ground_state": {"method": "r²SCAN", "program": "dft", "energy_above_hull_meV_per_atom": 12, "magnetic_order": "antiferromagnetic"}, "notes_on_the_results": {"notes": ["Electrons: 10.6 mₑ along b, 35.9 along a and 45.3 along c, with a harmonic mean of 20.8. Their density-of-states mass, with all bands and valleys, is 10.8 mₑ. At the edge's own wavevector, the next band of its spin lies 5.59 eV higher. Among the states within 0.1 eV of the edge, that vertical distance falls to about 5.26 eV.", "The gap of these bands, 0.58 eV, is well under HSE06's, 1.47, so their edges may be other states than the real ones, or have other shapes.", "The magnetic cell is twice as large as the crystal's primitive cell. That folds the bands, so the next band can be the same one, brought from another wavevector.", "The remaining notes are on the crystal's structure and ground state.", "Each spin is spread over several atoms or lies between them. The spin density's absolute value adds up to 1.07 μB per formula unit, and the moments within atomic spheres, without their signs, to 0.82. The state that counts as parallel spins has a net moment of 1.00 μB per formula unit.", "Where a spin is spread over several atoms, as here, the gap in r²SCAN was typically about half of HSE06's in our tests.", "By the formula's charges, its Bi has a partly filled s shell, so in the real crystal those ions may split into two valences, and have no moments. In our tests the lowest forms of BaBiO₃, SrBiO₃ and BiO₂ had two Bi sites and no moments."], "on_the_method": {"known_error": "We have no test on magnets or on bands as narrow as its electrons' and holes', whose masses depend strongly on the functional, and whose real carriers often hop as small polarons."}}, "run_times": {"this_property": ["r²SCAN single point with band energies (22 atoms, 128 k-points, bands at 56 k-points, spin-polarised): 11 min on 4 vCPUs (Intel Xeon).", "r²SCAN single point with band energies, 3 runs (22 atoms, 128 k-points, spin-polarised): from 7.1 min (bands at 320 k-points) to 9.8 min (bands at 166 k-points) on 16 vCPUs (Intel Xeon), summing to 24 min.", "BoltzTraP2, band interpolation and Boltzmann transport (22 atoms, 4 bands, 182 irreducible k-points): 3 s on 4 vCPUs (AMD EPYC).", "Together these used 7.2 vCPU-hours."]}}